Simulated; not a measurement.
{"formula": "Ba2AtBrF2", "space_group": "P4mm", "property": "orbital make-up of the electronic states", "method": {"name": "r²SCAN+rVV10, with Löwdin's projections of the states", "program": "our DFT code", "known_error": "In our tests on 61 crystals, our DFT code and VASP agreed within 0.05 eV on a centre and 1 point on a share nine times in ten, but another choice of orbitals often changes a share by 10 to 60% of itself, and typically moves a centre by 0.1 eV, or by 0.3 for an early metal's d and 0.7 for a metal's p."}, "notes": ["Our DFT code projects the states on free atoms' orbitals, made orthogonal by Löwdin's method, and our own script averages over energy, so counts and shares are approximate.", "A shell's centre is the mean energy of the middle 80% of its filled states, over all its element's atoms, and its marks are the means around their 10% and 90% points. Its count includes its share of the bonds, so a formally empty shell has one too.", "What a shell has below the lowest energy that is counted, as in the 2s bands of N, O and F, is left out, so its count can be short.", "Energies are from the valence-band top, and states are counted down to −12 eV, or −17 for Ba 5p. A shell may have gaps between its marks, so its centre is a mean and needn't be a level. Weight in a distant band can pull a mark far out, and the centre too.", "The shares of the highest filled and the lowest empty state are means over any states that are degenerate with them. Those within 0.3 eV can differ, since a flatter band nearby can outweigh that state.", "The rest of the states lies in shells that aren't named, such as most elements' outer s, or in no orbital, as between the atoms. Most metals' empty p shells aren't projected on, so their neighbours' counts and shares take in part of that weight.", "The empty d shell of Ba is projected on for the shares, and not for the counts.", "The d shell of Ba is wide enough to take in part of the neighbours' states, so its weight in the filled states can be too high.", "These states are calculated without spin–orbit coupling, which would split At 6p, Ba 5p and Br 4p.", "The remaining notes are on the crystal's structure and ground state.", "Nearly all the compounds of At from which the hull is built are copies of like elements' compounds, so a missing competing phase is likelier than usual.", "Spin–orbit coupling, left out unless a result names it, is strong in At. In our r²SCAN tests it raised four astatides' formation energies by 0.2 eV per At atom, lowered KAtF₄'s by as much, and narrowed the astatides' gaps by up to 0.9 eV.", "The gap of a halide in r²SCAN+rVV10 is typically 25 to 35% too narrow, by our tests.", "With spin–orbit coupling a gap in r²SCAN+rVV10 is usually too narrow, so it needn't be nearer the real one than the gap without."], "structure": {"cell": {"a": 4.547, "c": 8.163}, "sites": [["Ba", "1a", 0, 0, 0], ["Ba", "1b", 0.5, 0.5, 0.3389], ["At", "1a", 0, 0, 0.5476], ["Br", "1b", 0.5, 0.5, 0.8663], ["F", "2c", 0.5, 0, 0.1777]], "relaxed_in": "r²SCAN+rVV10", "starting_structure": "a guess, made by putting other elements into another crystal's structure, with its cell estimated from like compounds, by learned potentials and a fit to DFT's volumes"}, "values": {"filled_shells": {"Ba 5p": {"electrons_per_atom": 6.0, "centre_eV": -11.36, "lower_mark_eV": -11.5, "upper_mark_eV": -10.7}, "At 6p": {"electrons_per_atom": 5.7, "centre_eV": -0.74, "lower_mark_eV": -1.8, "upper_mark_eV": -0.2}, "Br 4p": {"electrons_per_atom": 5.8, "centre_eV": -1.48, "lower_mark_eV": -2.1, "upper_mark_eV": -0.6}, "F 2p": {"electrons_per_atom": 5.8, "centre_eV": -3.79, "lower_mark_eV": -4.1, "upper_mark_eV": -3.4}}, "shares_within_0.3_eV_of_the_valence_band_top_percent": {"At 6p": 83, "Br 4p": 7, "Ba 5d": 6, "F 2p": 1, "the rest": 2}, "shares_within_0.3_eV_of_the_conduction_band_bottom_percent": {"Ba 5d": 78, "the rest": 21}, "shares_of_the_highest_filled_state_percent": {"At 6p": 86, "Br 4p": 8, "Ba 5d": 4, "F 2p": 2, "the rest": 1}, "shares_of_the_lowest_empty_state_percent": {"Ba 5d": 78, "the rest": 22}}, "ground_state": {"method": "r²SCAN+rVV10", "program": "our DFT code", "energy_above_hull_meV_per_atom": 14, "magnetic_order": "none"}, "notes_on_the_results": {"notes": ["The highest energy at which Ba 5p holds most of the states is −11.09 eV, and the next band begins 6.90 eV above that."]}, "run_times": {"this_property": ["Our DFT code, r²SCAN+rVV10 single point with density of states, 2 runs (6 atoms, 108 k-points, 1,008-point k-mesh for the density of states): 17 to 24 s each on 16 vCPUs (Intel Xeon).", "Of these, the runs added for the analysis of the shells (methods run: r²SCAN+rVV10) used 6.4 vCPU-minutes.", "Of these, the runs added for the analysis of the band edges (methods run: r²SCAN+rVV10) used 4.5 vCPU-minutes.", "A calculation may also rest on runs that weren't added for it."]}}